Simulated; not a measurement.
{"title": "Diffusion of F through NiAl, as an interstitial", "series": ["F in intermetallic compounds, between the sites", "Light impurities in NiAl, between the sites"], "method": "Plane-wave PAW DFT in VASP 6.6.1, in a neutral periodic cell of the ideal crystal, of fixed size, with no spin–orbit coupling. The supercells have no spin, though PBEsol tested the guest's main structures for a moment. The learned potentials PET-MAD-S 1.6 and PET-OMAD-S 1.0 proposed structures and shaped the optimiser's steps, and give none of the values. r²SCAN relaxed them with quicker settings: a coarse 2×2×2 k-mesh, a smearing of 0.2 eV, a cutoff of 400 eV, and softer PAW datasets, some with fewer semicore shells. Those also gave the guest's force constants, by central differences with the host held still. Its final energies are single points at 500 eV, with the recommended or harder datasets, on a 5×5×5 mesh in the coarse mesh's density (Harris's energy), extrapolated from a smearing of 0.1 eV to none. For those each structure was given any symmetry that it had within 0.1 Å, and stretched to those datasets' lattice, which was relaxed at 800 eV. r²SCAN+rVV10, PBEsol and RPBE gave single points at those structures on the coarse mesh, stretched to each one's own lattice (for r²SCAN+rVV10 only to first order, by the pressure), and take r²SCAN's correction for the mesh and its force constants. Each relaxed its own gases and elements.", "search": "Between them the potentials found 9 forms and tried 76 paths. r²SCAN's runs on those that could matter numbered 7 for single points, 3 for relaxations and 1 for searches for saddles. Each new saddle that converged was followed down to its ends. Twenty random cases were searched again, harder and from another seed but with the same potentials. They gave no path that was over 0.02 eV (1%) lower. The guest may push out a host atom that stays near, but the crystal has no other defect. In a real film, grain boundaries are often much faster than the lattice.", "definitions": "A migration barrier is the highest saddle of the lowest path found on which the guest can travel without end in those directions, over its lowest form. Directions are on the conventional cell's three axes. The diffusivity is a lone interstitial's, from harmonic transition-state theory for each hop found, summed over the crystal's network of them. It counts only the guest's own vibrations, and leaves out the host's, tunnelling, recrossing, expansion, melting and changes of phase. The theory fails where a barrier is under a few kT, and an error of 0.1 eV is 0.75 decades at 400 °C. The activation energy and D₀ are those of the tangent to ln D against 1/kT. The permeability is the interstitials' steady flux times a film's thickness, with 1 bar of each named gas on one side and no guest on the other. It assumes a dilute solution, surfaces in equilibrium with the gases, and that no compound of the guest forms, so under a reactive gas it's only a coefficient, to be scaled down to the guest's real activity. A relaxation volume is the defect's swelling of the crystal at a fixed shape: the rise in the cell's pressure times its volume, over the bulk modulus for an even scaling of the perfect crystal. A free crystal's can differ much where the crystal is anisotropic or its atoms shift under pressure, and a small one even in sign. The strain energy is roughly what the even swelling would release, and hasn't been taken off.", "known_errors": "We found no sound measurement for this sort of guest and host, so these values are unchecked. In tests, a still finer mesh moved barriers by up to 0.04 eV (3%) in eight cases, harder datasets at 600 eV by up to 0.01 eV (1%) in six, and a self-consistent density by as much in five. The fine mesh's own correction can be 0.2 eV (about 10%), so the path that the coarse one chose may not be quite the lowest. The cell's size wasn't tested. Relaxation volumes come from the coarse mesh, and were up to 12% off for five interstitials, and probably about 20% for copper's vacancy, though one doubtful test gave 50%. A hop that seemed to lie well under the highest had only one single point, which can miss its top.", "host": {"name": "NiAl", "structure": "CsCl type", "space_group": "Pm-3m (221)", "r²SCAN lattice constants, Å": [2.862, 2.862, 2.862], "r²SCAN bulk modulus, under a uniform stretch with no relaxation, GPa": 180, "supercell": "108 sites, about 12 Å or more from their images", "formation energy, eV per atom": {"r²SCAN": -0.69, "r²SCAN+rVV10": -0.69, "PBEsol": -0.68, "RPBE": -0.64}, "r²SCAN mean Bader charges, e": {"Ni": -1.88, "Al": 1.88}}, "traps": "In r²SCAN, the Al vacancy binds this guest by 1.97 eV. That vacancy isn't a plain one: when alone a host atom takes another element's site, and with the guest a host atom takes another element's site. In r²SCAN, the Ni vacancy binds this guest by 2.01 eV. With vacancies in equilibrium, r²SCAN has at most about 10^-7 of the guests as interstitials at 400 °C. So a measured diffusivity would be that much lower, unless the guest moves faster with vacancies, which wasn't calculated. Such traps lower the effective diffusivity, but not the steady permeation by interstitials.", "values": {"migration barrier in all three dimensions, eV": {"static": {"r²SCAN": 0.35, "r²SCAN+rVV10": 0.34, "PBEsol": 0.23, "RPBE": 0.29}, "with zero-point energies": {"r²SCAN": 0.34, "r²SCAN+rVV10": 0.33, "PBEsol": 0.21, "RPBE": 0.28}}, "agreement": "r²SCAN, r²SCAN+rVV10, PBEsol and RPBE put the lowest static barrier from 0.23 to 0.35 eV, a spread of 34% of r²SCAN's value. Only r²SCAN is at its own minimum and saddle, which may explain part of that.", "diffusivity": {"log₁₀ D, with D in m²/s": {"100 °C": {"r²SCAN": -11.8, "r²SCAN+rVV10": -11.7, "PBEsol": -10.2, "RPBE": -11.0}, "400 °C": {"r²SCAN": -9.7, "r²SCAN+rVV10": -9.7, "PBEsol": -8.8, "RPBE": -9.3}, "800 °C": {"r²SCAN": -8.8, "r²SCAN+rVV10": -8.7, "PBEsol": -8.2, "RPBE": -8.5}}, "activation energy at 400 °C, eV": {"r²SCAN": 0.35, "r²SCAN+rVV10": 0.34, "PBEsol": 0.22, "RPBE": 0.29}, "log₁₀ D₀ at 400 °C, with D₀ in m²/s": {"r²SCAN": -7.1, "r²SCAN+rVV10": -7.1, "PBEsol": -7.1, "RPBE": -7.1}}, "log₁₀ of the permeability, in atoms m⁻¹ s⁻¹": {"under F₂": {"100 °C": {"r²SCAN": 11.7, "r²SCAN+rVV10": 12.4, "PBEsol": 11.7, "RPBE": 8.7}, "400 °C": {"r²SCAN": 14.6, "r²SCAN+rVV10": 15.0, "PBEsol": 14.6, "RPBE": 13.0}, "800 °C": {"r²SCAN": 16.1, "r²SCAN+rVV10": 16.3, "PBEsol": 16.1, "RPBE": 15.0}}, "under HF and H₂": {"100 °C": {"r²SCAN": -25.8, "r²SCAN+rVV10": -25.0, "PBEsol": -25.5, "RPBE": -27.0}, "400 °C": {"r²SCAN": -6.3, "r²SCAN+rVV10": -5.8, "PBEsol": -6.1, "RPBE": -7.0}, "800 °C": {"r²SCAN": 2.9, "r²SCAN+rVV10": 3.2, "PBEsol": 3.0, "RPBE": 2.4}}}}, "the lowest form, in r²SCAN": {"form": "The guest lies 1.49 Å from the nearest site, which is one of Al.", "guest's nearest atoms' distances, Å": {"Al": [1.77, 1.77], "Ni": [2.11, 2.11]}, "guest's Bader charge, e": -0.99, "guest's Bader volume, Å³": 8.8, "quanta of the guest's vibrations, meV": [28, 32, 68], "relaxation volume, Å³": 13.8, "strain energy of the fixed cell, eV": 0.08, "atoms around the guest (x y z from it, Å)": "Al 0.00 -0.53 -1.69; Al 0.00 -0.53 1.69; Ni 1.69 1.25 0.00; Ni -1.69 1.25 0.00; Ni -1.56 -2.02 0.00; Ni 1.56 -2.02 0.00; Al 0.00 2.50 -1.44; Al 0.00 2.50 1.44; Al -2.87 -0.41 1.42; Al 2.87 -0.41 -1.42; Al 2.87 -0.41 1.42; Al -2.87 -0.41 -1.42; Ni -1.42 1.03 2.85; Ni 1.42 1.03 -2.85; Ni -1.42 1.03 -2.85; Ni 1.42 1.03 2.85"}, "the highest saddle for travel in all three dimensions, in r²SCAN": {"on a hop in which": "the guest moves 1.44 Å", "form": "The guest lies 1.49 Å from the nearest site, which is one of Al.", "guest's nearest atoms' distances, Å": {"Al": [1.78, 2.17, 2.17], "Ni": [1.98, 1.98]}, "guest's Bader charge, e": -1.0, "guest's Bader volume, Å³": 8.8, "quanta of the guest's vibrations across the path, meV": [48, 55], "relaxation volume, Å³": 13.5, "strain energy of the fixed cell, eV": 0.08, "atoms around the guest (x y z from it, Å)": "Al 0.00 -1.26 1.26; Ni 1.82 0.55 -0.55; Ni -1.82 0.55 -0.55; Al 0.00 -1.11 -1.87; Al 0.00 1.87 1.11; Al 0.00 1.88 -1.88; Ni -1.42 -2.56 -0.37; Ni -1.42 0.37 2.56; Ni 1.42 -2.56 -0.37; Ni 1.42 0.37 2.56; Al -2.86 -1.04 1.04; Al 2.86 -1.04 1.04"}, "path": {"about": "These hops can be repeated without end, with any steps between forms that differ by under 0.35 Å, which are taken to have no barrier and aren't listed. Energies here are r²SCAN's with the quicker settings, which can be 0.1 eV or more off, over form A, which is the lowest. A form with no energy wasn't fully relaxed in DFT, and its shape may be a learned potential's.", "forms": {"A": {"energy, eV": 0.0, "form": "The guest lies 1.49 Å from the nearest site, which is one of Al.", "guest's nearest atoms' distances, Å": {"Al": [1.77, 1.77], "Ni": [2.11, 2.11]}}}, "hops": [{"from": "A", "to": "A", "in which": "the guest moves 1.44 Å", "top, eV": 0.34}]}, "run_times": ["a perfect crystal, relaxed in r²SCAN in VASP, 4 runs (1 to 2 atoms): 49 to 99 s each on 32 vCPUs (AMD EPYC).", "a perfect crystal, relaxed in PBEsol in VASP, 3 runs (1 to 2 atoms): 27 to 43 s each on 32 vCPUs (AMD EPYC, Intel Xeon).", "a perfect crystal, relaxed in RPBE in VASP, 3 runs (1 to 2 atoms): 27 to 74 s each on 32 vCPUs (AMD EPYC, Intel Xeon).", "a perfect crystal, relaxed in r²SCAN+rVV10 in VASP, 3 runs (1 to 2 atoms): 52 to 110 s each on 32 vCPUs (AMD EPYC, Intel Xeon).", "a reference gas, relaxed in r²SCAN in VASP, with its vibrations, 3 runs (2 atoms): 197 to 355 s each on 16 vCPUs (AMD EPYC, Intel Xeon).", "a reference gas, relaxed in PBEsol in VASP, with its vibrations, 3 runs (2 atoms): 142 to 195 s each on 16 vCPUs (AMD EPYC, Intel Xeon).", "a reference gas, relaxed in RPBE in VASP, with its vibrations, 3 runs (2 atoms): 90 to 153 s each on 16 vCPUs (AMD EPYC).", "a reference gas, relaxed in r²SCAN+rVV10 in VASP, with its vibrations, 3 runs (2 atoms): 550 to 829 s each on 16 vCPUs (AMD EPYC).", "single points in r²SCAN and r²SCAN+rVV10 in VASP, with Bader charges by critic2, and r²SCAN's levels on the fine mesh, 3 runs (108 to 109 atoms): 1,374 to 3,295 s each on 32 vCPUs (AMD EPYC, Intel Xeon).", "a PBEsol single point in VASP, on the coarse mesh, 3 runs (108 to 109 atoms): 540 to 767 s each on 16 vCPUs (AMD EPYC).", "a RPBE single point in VASP, on the coarse mesh, 3 runs (108 to 109 atoms): 535 to 717 s each on 16 vCPUs (AMD EPYC).", "a search for forms and paths with the learned potential PET-MAD-S 1.6, which only proposes structures (109 atoms): 1,207 s on 8 vCPUs (Intel Xeon).", "a search for forms and paths with the learned potential PET-OMAD-S 1.0, which only proposes structures (109 atoms): 993 s on 8 vCPUs (Intel Xeon).", "the choice of the next runs, with any further paths from the learned potential PET-MAD-S 1.6, 3 runs: 3 to 4 s each on 4 vCPUs (AMD EPYC).", "a r²SCAN single point in VASP, to screen a proposed structure, 7 runs (109 atoms): 510 to 1,059 s each on 16 vCPUs (AMD EPYC, Intel Xeon).", "a r²SCAN relaxation in VASP, with the guest's force constants, 3 runs (109 atoms): 2,845 to 7,229 s each on 32 vCPUs (AMD EPYC, Intel Xeon).", "a r²SCAN search for a saddle in VASP, with the guest's force constants and a descent to its ends (109 atoms): 11,288 s on 32 vCPUs (Intel Xeon).", "PBEsol single points in VASP, with and without spin, 2 runs (109 atoms): 1,219 to 1,285 s each on 16 vCPUs (AMD EPYC, Intel Xeon)."]}